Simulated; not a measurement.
{"material": "Pnma NiSi(111) on I-42m Cu₂CdSnTe₄(001)", "family": "metals on semiconductors and insulators", "design": {"substrate": "Cu2CdSnTe4", "film": "NiSi", "fit": 1}, "method": "One abrupt interface between two stoichiometric slabs in vacuum, at 0 K, with the film strained to the substrate. Indices are on the axes of each space group's standard setting. Each crystal was relaxed beforehand in r²SCAN+rVV10 in VASP. The learned potential PET-MAD ranked its faces and endings, and with D3 chose the arrangement, and but for magnetic metals and some other magnets set the film's thinning and inner displacements and each slab's far face, which DFT holds as they are. r²SCAN+rVV10 in our DFT code (PAW, 480 eV, dipole correction) relaxed up to 6 Å on each side of the interface, and the same atoms of each slab alone, for up to three pairs of endings. The values are those of the pair with the highest work of separation less the cost of its two cuts, which is the potential's less what the bare slabs gain in DFT. Band edges are those of the unstrained bulk crystals in HSE06, plus any spin–orbit shift from r²SCAN in VASP, lined up by the atoms' potentials in each slab's middle, and followed to the interface along any field there.", "check_against_measurements": {"summary": "The barriers were compared with published measurements on 249 pairs, whatever face was measured and with a pair's two barriers related by its measured gap, and were 0.45 eV off for electrons and 0.53 for holes (root mean square), with the largest misses on wide gaps. Their differences between two substrates under one metal beat predicting none, though for electrons only narrowly without the gaps of over 5 eV, but those between two metals on one substrate didn't: they were 0.44 eV off against 0.38, though 70% of those measured at 0.2 eV or more had the right sign. The works were compared with those of 62 pairs, mostly from liquid drops on ceramics or glass and then raised by 28% (the median by which the solid metals' calculated surface energies exceed their liquids' measured surface tensions), and were 0.76 J/m² too high on average, most of all on nitrides, SiC and diamond, and their differences were worse than predicting none (1.04 against 0.54 J/m²). The dipole is unchecked. Where two metals' barriers were calculated to differ by 0.65 eV or more, the measured difference was typically a third of that, so a ranking of metals is the calculation's, and may not hold in real contacts. The 25 electron barriers that were calculated at 0.6 eV or less, with 1.5 eV or more for holes, were 0.5 eV too low on average. About a fifth of the library was added after this comparison: most of its magnets, ordered alloys and semimetals, every crystal of over 24 atoms, and those with Pr, Nd or a noble gas. Eleven electron barriers with those metals, seven of them Cr's, were then 0.77 eV off, or 0.43 without Cr on BN, which was 2.2 eV too low. Three more were stopped unfinished.", "properties": {"electron barrier": {"bar": "missed, with an error in a change of substrate of 0.63 eV, against a bar of 0.40 and 1.31 for predicting no change", "least_change_taken_as_resolved": "0.65 eV"}, "hole barrier": {"bar": "missed, with an error in a change of substrate of 0.80 eV, against a bar of 0.40 and 1.71 for predicting no change", "least_change_taken_as_resolved": "0.8 eV"}}, "failed": {"a barrier's change between two metals on one substrate": "an error of 0.44 eV, against a bar of 0.40 and 0.38 for predicting no change", "work of separation": "an error in a change of 1.04 J/m², against a bar of 0.45 and 0.54 for predicting no change"}}, "warnings": ["Spin–orbit coupling may close or invert Cu₂CdSnTe₄'s gap, which these edges don't allow for, so they may be out by a few tenths of an eV.", "Nothing tests how far the two crystals would react in time, or whether this interface could be grown. Other faces, endings or oxygen contents can give very different values."], "caution": "Some of these results are doubtful; see the notes after them.", "substrate": {"formula": "Cu2CdSnTe4", "space_group": "I-42m", "lattice_lengths_A": [6.214, 6.214, 12.35], "face": "(001)", "cells_in_the_ending": 1, "outer_planes_before_relaxing": "Cu, Te₂ at 1.3 Å (the cut goes through a plane of Cu₂, and leaves it partly filled, with Cu)", "on_the_relaxed_bare_face": "each element's outermost atom lies at a depth of 0.0 Å for Te, 0.0 Å for Cu, 1.7 Å for Cd and 1.8 Å for Sn", "hse06_gap_eV": 0.51, "r2scan_rvv10_gap_without_spin_orbit_coupling_eV": 0.17, "spin_orbit_coupling_included": true, "bare_ionisation_energy_eV": 4.87, "bare_electron_affinity_eV": 4.36}, "film": {"formula": "NiSi", "space_group": "Pnma", "lattice_lengths_A": [5.109, 3.329, 5.567], "face": "(111)", "cells_in_the_ending": 1, "outer_planes_before_relaxing": "Ni₂, NiSi at 1.1 Å, NiSi₂ at 1.4 Å, Si at 1.8 Å", "on_the_relaxed_bare_face": "each element's outermost atom lies at a depth of 0.0 Å for Ni and 0.7 Å for Si", "note": "The lattice lengths are the unstrained crystal's, and the bare levels the strained film's.", "bare_work_function_eV": 4.5}, "fit": "3 cells of NiSi(111) on 3 of Cu₂CdSnTe₄(001), with [1-10] along [100], in 115.8 Å² and 216 atoms; the film is strained by +2.9% and −1.2% in the plane and −0.2% along its normal", "values": {"electron_barrier_eV": 0.25, "hole_barrier_eV": 0.27, "work_of_separation_J_per_m2": 1.37, "shortest_distance_across_A": 2.31, "interface_dipole_eV": -0.1}, "standard_errors": {}, "definitions": {"electron_barrier_eV": "The substrate's conduction edge less the Fermi level.", "hole_barrier_eV": "The Fermi level less the substrate's valence edge.", "work_of_separation_J_per_m2": "The energy to part the interface into two relaxed slabs, with the film still strained.", "shortest_distance_across_A": "The shortest distance between an atom of the substrate and one of the film.", "interface_dipole_eV": "How far joining raises the film's levels against the substrate's, from where a common vacuum level puts them."}, "search": ["the learned potential PET-MAD, with D3's dispersion, relaxed 48 placings of 3 pairs of endings, and has a work of separation of 1.47 J/m² for this one", "Cu₂CdSnTe₄ ends, before relaxing and in one cell of its face, in Cu, Te₂ at 1.3 Å (the cut goes through a plane of Cu₂, and leaves it partly filled, with Cu)", "NiSi ends, before relaxing and in one cell of its face, in Ni₂, NiSi at 1.1 Å, NiSi₂ at 1.4 Å, Si at 1.8 Å"], "other_endings": ["in the same DFT with NiSi ending in Ni, NiSi at 0.8 Å, NiSi₂ at 1.2 Å, Si at 1.5 Å (the cut goes through a plane of Ni₂, and leaves it partly filled, with Ni), which ranks 0.12 J/m² behind: electron barrier 0.35 eV, hole barrier 0.16 eV, dipole +0.08 eV and work of separation 1.15 J/m², with a bare work function of 4.80 eV for NiSi and Si–Cu nearest across (its joined cell's furthest atom, of Cu, moved 1.70 Å; less sure, for charge in r²SCAN's own bands, a rearranged joined cell and a rearranged bare slab)", "in the same DFT with NiSi ending in NiSi, NiSi₂ at 0.4 Å, Si at 0.8 Å, Ni₂ at 1.6 Å, which ranks 0.37 J/m² behind: electron barrier 0.39 eV, hole barrier 0.12 eV, dipole +0.09 eV and work of separation 0.99 J/m², with a bare work function of 4.85 eV for NiSi and Si–Cu nearest across (its joined cell's furthest atom, of Cu, moved 2.12 Å; less sure, for charge in r²SCAN's own bands, a rearranged joined cell and a rearranged bare slab)"], "bonding": "shortest distance across 2.31 Å (Si–Cu, the film's atom first); contacts within 1.17 times their covalent radii and 0.7 Å of both atoms' shortest: Si–Cu 4.3 per nm² at 2.31–2.65 Å, Ni–Te 6.9 per nm² at 2.44–2.97 Å, Ni–Cu 7.8 per nm² at 2.45–2.72 Å, Si–Te 0.9 per nm² at 2.76 Å", "structure": {"cell_A": [[6.214, 0.0, 0.0], [0.0, 18.641, 0.0], [0.0, 0.0, 50.4]], "symbols": "Cu Te Te Cd Sn Te Te Cu Cu Te Te Cd Sn Te Te Cu Cu Te Te Cd Sn Te Te Cu Cu Te Te Cd Sn Te Te Cu Cu Te Te Cd Sn Te Te Cu Cu Te Te Cd Sn Te Te Cu Cu Te Te Cd Sn Te Te Cu Cu Te Te Cd Sn Te Te Cu Cu Te Te Cd Sn Te Te Cu Cu Te Te Cd Sn Te Te Cu Cu Te Te Cd Sn Te Te Cu Cu Te Te Cd Sn Te Te Cu Si Ni Si Si Ni Si Ni Ni Si Ni Si Si Ni Si Ni Ni Si Ni Si Si Ni Si Ni Ni Si Ni Si Si Ni Si Ni Ni Si Ni Si Si Ni Si Ni Ni Si Ni Si Si Ni Si Ni Ni Si Ni Si Si Ni Si Ni Ni Si Ni Si Si Ni Si Ni Ni Si Ni Si Si Ni Si Ni Ni Si Ni Si Si Ni Si Ni Ni Si Ni Si Si Ni Si Ni Ni Si Ni Si Si Ni Si Ni Ni Si Ni Si Si Ni Si Ni Ni Si Ni Si Si Ni Si Ni Ni Si Ni Si Si Ni Si Ni Ni", "substrate_atoms": 96, "positions_from_the_learned_potential_A": [[3.11, 0.03, 7.58], [4.88, 1.68, 7.57], [1.37, 4.56, 7.57], [3.1, 3.1, 9.28], [6.21, 18.63, 9.35], [1.55, 1.54, 11.09], [4.66, 4.67, 11.08], [0.0, 3.11, 12.41], [3.11, 0.0, 12.41], [1.57, 4.65, 13.75], [4.65, 1.57, 13.75], [0.0, 0.0, 15.5], [3.11, 3.11, 15.5], [4.65, 4.65, 17.25], [1.57, 1.57, 17.25], [3.11, 0.0, 18.59], [0.0, 3.11, 18.59], [4.67, 1.54, 19.92], [1.54, 4.67, 19.92], [3.11, 3.11, 21.68], [0.0, 0.0, 21.68], [1.54, 1.54, 23.43], [4.67, 4.67, 23.43], [0.0, 3.11, 24.76], [3.11, 0.0, 24.76], [1.58, 4.63, 26.04], [4.7, 1.51, 26.13], [0.04, 0.0, 27.98], [3.15, 3.12, 27.81], [5.15, 4.28, 29.38], [2.09, 1.27, 29.59], [6.18, 2.29, 30.65], [3.11, 6.24, 7.58], [4.88, 7.89, 7.57], [1.37, 10.78, 7.57], [3.1, 9.31, 9.28], [6.21, 6.21, 9.35], [1.55, 7.75, 11.09], [4.66, 10.88, 11.08], [0.0, 9.32, 12.41], [3.11, 6.21, 12.41], [1.57, 10.86, 13.75], [4.65, 7.78, 13.75], [0.0, 6.21, 15.5], [3.11, 9.32, 15.5], [4.65, 10.86, 17.25], [1.57, 7.78, 17.25], [3.11, 6.21, 18.59], [0.0, 9.32, 18.59], [4.67, 7.75, 19.92], [1.54, 10.89, 19.92], [3.11, 9.32, 21.68], [0.0, 6.21, 21.68], [1.54, 7.75, 23.43], [4.67, 10.89, 23.43], [0.0, 9.32, 24.76], [3.11, 6.21, 24.76], [1.64, 10.78, 26.06], [4.52, 7.91, 26.23], [0.03, 6.37, 27.73], [3.02, 9.44, 28.25], [5.58, 10.5, 29.72], [1.97, 6.72, 29.74], [1.57, 9.14, 30.42], [3.11, 12.46, 7.58], [4.88, 14.11, 7.57], [1.37, 16.99, 7.57], [3.1, 15.52, 9.28], [6.21, 12.42, 9.35], [1.55, 13.97, 11.09], [4.66, 17.1, 11.08], [0.0, 15.53, 12.41], [3.11, 12.43, 12.41], [1.57, 17.07, 13.75], [4.65, 13.99, 13.75], [0.0, 12.43, 15.5], [3.11, 15.53, 15.5], [4.65, 17.07, 17.25], [1.57, 13.99, 17.25], [3.11, 12.43, 18.59], [0.0, 15.53, 18.59], [4.67, 13.97, 19.92], [1.54, 17.1, 19.92], [3.11, 15.53, 21.68], [0.0, 12.43, 21.68], [1.54, 13.97, 23.43], [4.67, 17.1, 23.43], [0.0, 15.53, 24.76], [3.11, 12.43, 24.76], [1.53, 17.1, 26.1], [4.61, 14.03, 26.03], [6.12, 12.32, 27.61], [3.29, 15.75, 27.82], [4.83, 17.02, 29.99], [1.61, 13.98, 29.14], [0.97, 15.75, 30.9], [3.31, 13.16, 42.83], [5.0, 14.69, 42.66], [1.39, 10.19, 42.64], [1.02, 15.56, 42.62], [3.67, 10.99, 42.37], [5.59, 12.37, 42.23], [1.59, 12.19, 41.52], [2.67, 14.68, 41.22], [5.0, 14.39, 40.46], [0.56, 15.91, 40.27], [3.35, 11.5, 40.14], [0.82, 10.44, 40.09], [5.69, 12.23, 39.88], [1.25, 13.72, 39.73], [3.54, 13.48, 38.98], [4.62, 15.95, 38.72], [0.69, 15.67, 38.0], [0.42, 10.95, 37.8], [5.26, 12.73, 37.64], [2.74, 11.73, 37.6], [1.37, 13.51, 37.44], [3.17, 15.0, 37.24], [5.45, 14.73, 36.52], [4.46, 10.99, 36.25], [0.52, 10.71, 35.52], [2.32, 12.22, 35.32], [0.94, 14.0, 35.16], [4.62, 12.99, 35.14], [3.25, 14.77, 34.97], [3.0, 10.04, 34.8], [1.17, 15.97, 34.01], [0.09, 12.23, 33.82], [2.43, 11.92, 33.04], [4.25, 13.42, 32.89], [2.91, 15.2, 32.62], [0.27, 14.16, 32.67], [3.03, 9.72, 32.58], [4.78, 11.28, 32.25], [0.82, 11.02, 31.77], [2.05, 13.46, 31.49], [1.24, 6.94, 42.83], [2.93, 8.47, 42.66], [5.53, 3.98, 42.64], [5.16, 9.35, 42.62], [1.6, 4.77, 42.37], [3.52, 6.16, 42.23], [5.74, 5.98, 41.52], [0.6, 8.46, 41.22], [2.93, 8.18, 40.46], [4.71, 9.69, 40.27], [1.28, 5.29, 40.14], [4.97, 4.23, 40.09], [3.62, 6.02, 39.88], [5.39, 7.51, 39.73], [1.47, 7.26, 38.98], [2.55, 9.74, 38.72], [4.83, 9.46, 38.0], [4.56, 4.74, 37.8], [3.19, 6.52, 37.64], [0.67, 5.52, 37.6], [5.51, 7.29, 37.44], [1.09, 8.79, 37.24], [3.38, 8.51, 36.52], [2.4, 4.79, 36.26], [4.68, 4.51, 35.53], [0.25, 6.03, 35.33], [5.07, 7.79, 35.13], [2.55, 6.77, 35.1], [1.2, 8.56, 34.96], [0.94, 3.86, 34.82], [5.29, 9.76, 33.98], [4.24, 6.01, 33.81], [0.33, 5.77, 33.03], [2.22, 7.23, 32.84], [0.76, 8.96, 32.67], [4.49, 7.96, 32.56], [0.93, 3.55, 32.63], [2.68, 5.04, 32.27], [4.89, 4.81, 31.77], [0.04, 7.25, 31.36], [5.38, 0.73, 42.83], [0.86, 2.26, 42.66], [3.46, 16.4, 42.64], [3.09, 3.13, 42.62], [5.74, 17.2, 42.37], [1.45, 18.59, 42.23], [3.67, 18.41, 41.52], [4.74, 2.25, 41.22], [0.86, 1.96, 40.46], [2.64, 3.48, 40.27], [5.42, 17.71, 40.14], [2.9, 16.66, 40.09], [1.54, 18.45, 39.88], [3.32, 1.3, 39.73], [5.61, 1.05, 38.98], [0.48, 3.53, 38.72], [2.76, 3.25, 38.0], [2.49, 17.17, 37.8], [1.12, 0.31, 37.64], [4.81, 17.94, 37.6], [3.44, 1.08, 37.44], [5.24, 2.57, 37.24], [1.31, 2.3, 36.53], [0.31, 17.21, 36.25], [2.6, 16.93, 35.52], [4.4, 18.43, 35.34], [3.04, 1.59, 35.18], [0.5, 0.56, 35.12], [5.37, 2.36, 34.93], [5.09, 16.24, 34.76], [3.24, 3.56, 34.0], [2.24, 18.47, 33.81], [4.53, 18.19, 33.08], [0.11, 1.03, 32.86], [4.83, 2.7, 32.56], [2.36, 1.81, 32.67], [5.17, 15.98, 32.52], [0.77, 17.59, 32.3], [2.96, 17.24, 31.72], [3.95, 0.92, 31.36]], "relaxed_positions_A": [[3.11, 0.03, 7.58], [4.88, 1.68, 7.57], [1.37, 4.56, 7.57], [3.1, 3.1, 9.28], [6.21, 18.63, 9.35], [1.55, 1.54, 11.09], [4.66, 4.67, 11.08], [0.0, 3.11, 12.41], [3.11, 0.0, 12.41], [1.57, 4.65, 13.75], [4.65, 1.57, 13.75], [0.0, 0.0, 15.5], [3.11, 3.11, 15.5], [4.65, 4.65, 17.25], [1.57, 1.57, 17.25], [3.11, 0.0, 18.59], [0.0, 3.11, 18.59], [4.67, 1.54, 19.92], [1.54, 4.67, 19.92], [3.11, 3.11, 21.68], [0.0, 0.0, 21.68], [1.54, 1.54, 23.43], [4.67, 4.67, 23.43], [0.0, 3.11, 24.76], [3.11, 0.0, 24.76], [1.57, 4.65, 26.05], [4.68, 1.54, 26.12], [-0.0, 0.01, 27.95], [3.13, 3.13, 27.83], [5.2, 4.19, 29.41], [2.19, 1.13, 29.55], [6.32, 2.19, 30.67], [3.11, 6.24, 7.58], [4.88, 7.89, 7.57], [1.37, 10.78, 7.57], [3.1, 9.31, 9.28], [6.21, 6.21, 9.35], [1.55, 7.75, 11.09], [4.66, 10.88, 11.08], [0.0, 9.32, 12.41], [3.11, 6.21, 12.41], [1.57, 10.86, 13.75], [4.65, 7.78, 13.75], [0.0, 6.21, 15.5], [3.11, 9.32, 15.5], [4.65, 10.86, 17.25], [1.57, 7.78, 17.25], [3.11, 6.21, 18.59], [0.0, 9.32, 18.59], [4.67, 7.75, 19.92], [1.54, 10.89, 19.92], [3.11, 9.32, 21.68], [0.0, 6.21, 21.68], [1.54, 7.75, 23.43], [4.67, 10.89, 23.43], [0.0, 9.32, 24.76], [3.11, 6.21, 24.76], [1.63, 10.8, 26.07], [4.52, 7.92, 26.25], [-0.01, 6.34, 27.76], [3.0, 9.46, 28.24], [5.55, 10.5, 29.72], [1.98, 6.67, 29.8], [1.61, 9.14, 30.44], [3.11, 12.46, 7.58], [4.88, 14.11, 7.57], [1.37, 16.99, 7.57], [3.1, 15.52, 9.28], [6.21, 12.42, 9.35], [1.55, 13.97, 11.09], [4.66, 17.1, 11.08], [0.0, 15.53, 12.41], [3.11, 12.43, 12.41], [1.57, 17.07, 13.75], [4.65, 13.99, 13.75], [0.0, 12.43, 15.5], [3.11, 15.53, 15.5], [4.65, 17.07, 17.25], [1.57, 13.99, 17.25], [3.11, 12.43, 18.59], [0.0, 15.53, 18.59], [4.67, 13.97, 19.92], [1.54, 17.1, 19.92], [3.11, 15.53, 21.68], [0.0, 12.43, 21.68], [1.54, 13.97, 23.43], [4.67, 17.1, 23.43], [0.0, 15.53, 24.76], [3.11, 12.43, 24.76], [1.5, 17.13, 26.08], [4.61, 14.02, 26.01], [6.09, 12.34, 27.62], [3.32, 15.79, 27.78], [4.87, 17.01, 30.02], [1.66, 13.97, 29.12], [0.98, 15.75, 30.88], [3.28, 13.16, 42.85], [4.98, 14.69, 42.68], [1.36, 10.19, 42.65], [0.99, 15.56, 42.63], [3.64, 10.99, 42.39], [5.57, 12.38, 42.24], [1.57, 12.2, 41.53], [2.64, 14.68, 41.23], [4.97, 14.39, 40.48], [0.54, 15.91, 40.29], [3.32, 11.5, 40.16], [0.8, 10.45, 40.1], [5.66, 12.24, 39.89], [1.23, 13.73, 39.75], [3.51, 13.48, 38.99], [4.59, 15.96, 38.74], [0.66, 15.68, 38.02], [0.39, 10.96, 37.82], [5.23, 12.74, 37.66], [2.71, 11.73, 37.61], [1.34, 13.51, 37.46], [3.14, 15.0, 37.25], [5.43, 14.73, 36.53], [4.44, 10.99, 36.28], [0.52, 10.72, 35.53], [2.32, 12.23, 35.32], [0.93, 13.99, 35.15], [4.61, 12.98, 35.14], [3.25, 14.77, 34.98], [3.0, 10.04, 34.81], [1.18, 15.96, 34.01], [0.09, 12.22, 33.83], [2.43, 11.92, 33.02], [4.24, 13.42, 32.9], [2.91, 15.2, 32.61], [0.25, 14.12, 32.61], [3.04, 9.72, 32.59], [4.77, 11.29, 32.24], [0.8, 11.04, 31.77], [2.04, 13.46, 31.48], [1.21, 6.95, 42.85], [2.9, 8.48, 42.68], [5.5, 3.98, 42.65], [5.14, 9.35, 42.63], [1.57, 4.78, 42.39], [3.49, 6.16, 42.24], [5.71, 5.98, 41.53], [0.57, 8.47, 41.23], [2.9, 8.18, 40.48], [4.68, 9.7, 40.29], [1.25, 5.29, 40.16], [4.94, 4.23, 40.1], [3.59, 6.02, 39.89], [5.37, 7.51, 39.75], [1.44, 7.27, 38.99], [2.52, 9.74, 38.74], [4.81, 9.46, 38.02], [4.53, 4.74, 37.82], [3.16, 6.52, 37.66], [0.64, 5.52, 37.61], [5.48, 7.3, 37.46], [1.07, 8.79, 37.25], [3.35, 8.51, 36.54], [2.39, 4.79, 36.26], [4.68, 4.51, 35.52], [0.24, 6.03, 35.33], [5.05, 7.79, 35.14], [2.54, 6.77, 35.11], [1.19, 8.56, 34.96], [0.94, 3.85, 34.82], [5.28, 9.78, 33.99], [4.24, 6.03, 33.81], [0.32, 5.75, 33.01], [2.21, 7.24, 32.84], [0.76, 8.99, 32.67], [4.49, 7.98, 32.55], [0.95, 3.53, 32.63], [2.68, 5.07, 32.25], [4.87, 4.78, 31.79], [0.04, 7.28, 31.37], [5.36, 0.73, 42.85], [0.83, 2.26, 42.68], [3.43, 16.41, 42.65], [3.06, 3.14, 42.63], [5.72, 17.21, 42.39], [1.42, 18.59, 42.24], [3.64, 18.41, 41.53], [4.71, 2.25, 41.23], [0.83, 1.97, 40.48], [2.61, 3.48, 40.29], [5.39, 17.72, 40.16], [2.87, 16.66, 40.1], [1.52, 18.45, 39.89], [3.3, 1.3, 39.75], [5.58, 1.05, 38.99], [0.45, 3.53, 38.74], [2.74, 3.25, 38.02], [2.46, 17.17, 37.82], [1.09, 0.31, 37.66], [4.79, 17.95, 37.61], [3.41, 1.08, 37.46], [5.21, 2.58, 37.25], [1.29, 2.3, 36.54], [0.3, 17.21, 36.28], [2.59, 16.93, 35.53], [4.38, 18.45, 35.35], [3.04, 1.62, 35.18], [0.49, 0.56, 35.12], [5.36, 2.36, 34.94], [5.08, 16.25, 34.78], [3.27, 3.55, 33.96], [2.24, 18.48, 33.81], [4.55, 18.15, 33.09], [0.14, 1.0, 32.88], [4.9, 2.68, 32.55], [2.38, 1.79, 32.6], [5.18, 15.96, 32.56], [0.78, 17.57, 32.29], [2.97, 17.23, 31.7], [4.04, 0.88, 31.37]], "largest_force_eV_per_A": 0.036}, "notes_on_the_results": {"known_limit": "Against measurements of liquid metals on crystals with a gap, this method's works of separation did worse than predicting no change. They are those of ideal, clean faces, and can be many times the measured ones, above all on diamond, SiC and nitrides. Our DFT code often warns that a k-mesh, which is shifted off Γ, lacks the crystal's symmetry. For 107 bulk crystals with that warning, the HSE06 gaps were within 0.1 eV of VASP's. Its effect on the slabs is untested. ", "warnings": ["Cu₂CdSnTe₄'s bare levels, and so the dipole, are those of its partly filled plane, and may be far from a real surface's. So may the line-up, where the crystals hardly bond.", "The joined cell has rearranged, moving an atom of Cu in Cu₂CdSnTe₄ by 1.7 Å, and another search could end elsewhere.", "Alone, the slab of Cu₂CdSnTe₄ has rearranged, moving an atom of Cu by 1.3 Å. Its bare levels are that slab's, and the work is measured against it."]}, "run_times": ["structure search with the learned potential PET-MAD and D3 (216 atoms): 614 s on 16 vCPUs (AMD EPYC).", "r²SCAN+rVV10 potentials and edges of a bulk crystal in our DFT code (8 atoms): 8 s on 16 vCPUs (AMD EPYC).", "HSE06 band edges of a bulk crystal in our DFT code (8 atoms): 22 s on 16 vCPUs (Intel Xeon).", "r²SCAN+rVV10 relaxation of a slab in our DFT code, 7 runs (96 to 216 atoms): 282 to 2,612 s each on 16 vCPUs (Intel Xeon).", "r²SCAN+rVV10 single point of a slab in our DFT code, 3 runs (216 atoms): 405 to 453 s each on 60 vCPUs (Intel Xeon).", "r²SCAN+rVV10 single point of a slab in our DFT code, 4 runs (96 to 120 atoms): 194 to 466 s each on 16 vCPUs (Intel Xeon)."]}